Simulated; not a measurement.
{"formula": "CaBi2F12", "space_group": "P-1", "property": "Bader charges", "method": {"name": "r²SCAN+rVV10, with Bader's analysis of the density", "program": "our DFT code", "known_error": "In our tests on over 100 crystals, our DFT code's and VASP's mean charges of an element differed by 0.01 e in the median, and by about 0.3 e at most, in perchlorates, where our DFT code's match a calculation with all the electrons."}, "notes": ["Sites are numbered by element in the order of the structure's list, and are given only where an element's atoms differ by 0.05 e or more.", "A Bader charge is not an oxidation state: in a salt it's usually smaller, and in an alloy it also counts how the atoms share the space.", "Our own script averages the atoms' charges, and gives any maximum of the density on a bond between two like atoms of a non-metal or metalloid to those atoms.", "The values leave out spin–orbit coupling.", "The remaining notes are on the crystal's structure and ground state.", "The gap of a halide in r²SCAN+rVV10 is typically 25 to 35% too narrow, by our tests."], "values": {"mean_charges_e": {"Ca": 1.72, "Bi": 3.02, "F": -0.65}, "charges_of_unlike_sites_e": {"F1": -0.61, "F2": -0.6, "F3": -0.71, "F4": -0.69, "F5": -0.59, "F6": -0.69}, "mean_basin_volumes_Å3": {"Ca": 11.9, "Bi": 11.7, "F": 15.4}}, "structure": {"cell": {"a": 5.082, "b": 5.732, "c": 8.792, "alpha": 104.57, "beta": 91.19, "gamma": 115.88}, "sites": [["Ca", "1a", 0, 0, 0], ["Bi", "2i", 0.2259, 0.4734, 0.7163], ["F", "2i", 0.1864, 0.7316, 0.6163], ["F", "2i", 0.1999, 0.7559, 0.2877], ["F", "2i", 0.2156, 0.7254, 0.9275], ["F", "2i", 0.2892, 0.2653, 0.8595], ["F", "2i", 0.2976, 0.2461, 0.531], ["F", "2i", 0.3304, 0.2846, 0.2187]], "relaxed_in": "r²SCAN+rVV10", "starting_structure": "a guess, made by putting other elements into another crystal's structure, and relaxing or resizing it with learned potentials"}, "ground_state": {"method": "r²SCAN+rVV10", "program": "our DFT code", "energy_above_hull_meV_per_atom": 0, "magnetic_order": "none"}, "run_times": {"this_property": ["Our DFT code, r²SCAN+rVV10 single point with Bader charges (15 atoms, 192 k-points): 13 s on 16 vCPUs (AMD EPYC)."]}}